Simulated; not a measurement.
{"subject": "a clean grain boundary", "material": "C (diamond)", "boundary": "Σ51 (117)[1-10] symmetric tilt boundary", "method": "Plane-wave PAW DFT in our DFT code, at 0 K, without vibrations or spin–orbit coupling. The cell is a periodic bicrystal of 168 atoms, with two equivalent boundaries about 11 Å apart. r²SCAN relaxed its atoms (to 0.01 eV/Å, from a shaken start in place of the program's test for saddles) and its third vector, with the other two held at r²SCAN's bulk lattice. The boundary's energy is the bicrystal's excess over the perfect crystal, on the same k-points in the plane. The work of separation is the energy to part one boundary into two faces in the same repeat, so it has no plastic work and no larger reconstruction. The faces are as the cut leaves them, and may keep part of the boundary. r²SCAN relaxed the faces on a coarser mesh, and their energy is on the bicrystal's. The values in HSE06 and PBEsol are single points on r²SCAN's structures, scaled evenly to each method's own bulk volume. The bicrystal's mesh has 10 k-points (6 in HSE06), a Gaussian smearing of 0.01 eV is extrapolated to none, and the smooth cutoff's middle is 450 eV in r²SCAN, 390 eV in HSE06 and 450 eV in PBEsol. The search for lower electronic states was on for these energies.", "search": "Potentials only proposed the structures. 2,908 trials, many with annealing, varied the grains' slide and the boundary's number of atoms, in repeats of up to 2 coincidence cells. Most ran on Tersoff's and Kumagai's potentials for silicon, scaled to this lattice, and the learned potential PET-MAD ranked the best. The first two searches, which were independent, ended on the same energy. r²SCAN relaxed 3 candidates, and this is the lowest that ended soundly, or the simplest within 0.003 J/m² plus 0.7% of it. The cut is the weakest that the potential found among 150 flat and wavy ones, with the two weakest compared in r²SCAN.", "lab_check": "Our energies of semiconductors' boundaries have no lab check, as we found no usable measurement in Si or Ge.", "our_tests": "These are of samples from all our crystals. Of 62 boundaries searched again, about three times as long and from other seeds, 4 fell by 3 to 5% in energy and no other by over 1%. In 30, grains 1.7 times as thick changed the energy by 1.3% on average (at most 6.5%), and the excess volume by 0.03 Å (10% of its mean). Relaxing 13 again, with no symmetry and the program's own tolerances and test for saddles, left 12 within 0.5%, while one grain of the other transformed. On six, VASP's r²SCAN was within 3% of our DFT code's in the work of separation, and in the energy within 4%, or 0.003 J/m² for a twin of 0.02.", "doubts": ["Its work of separation is an upper bound, as a larger repeat or a further search may find a weaker cut.", "Some of these results are doubtful; see the notes after them."], "geometry": {"relation": "The upper grain is the lower one turned by 180° about the boundary's normal.", "disorientation_deg": 22.8, "lower_grain's_directions": {"x": "[1-10]", "y": "[77-2]"}, "r²SCAN_lattice_constants_A": [3.56, 3.56, 3.56], "in_series": ["symmetric tilt about [1-10], at 22.8° (the tilt angle, which is 0° on (001))"]}, "boundary_energy_J_m2": {"r²SCAN": 3.636, "HSE06": 3.681, "PBEsol": 3.454}, "work_of_separation_J_m2": {"r²SCAN": 6.92, "HSE06": 7.38, "PBEsol": 7.36}, "agreement": "The methods agree on the sign of the boundary's energy, and span 6% of r²SCAN's value. The methods agree on the sign of the work of separation, and span 7% of r²SCAN's value.", "r²SCAN_plain_faces": {"about": "r²SCAN relaxed the perfect crystal's slab, 14 Å thick or more and in its smallest repeat, at the flat cut on this plane that the potential found weakest. Where the grains' planes differ, it's the mean of their two slabs. They weren't rebuilt, and here lie well above the faces that the boundary's own cut leaves. The work to those faces is the work of that cleaving less the boundary's energy.", "work_of_cleaving_the_perfect_crystal_J_m2": 11.7, "work_of_separation_to_those_faces_J_m2": 8.06}, "r²SCAN_form": {"about": "A bond joins atoms within 1.93 Å. An atom is disturbed if its nearest shells, of twelve or more atoms, lie, as a root mean square, over a tenth of the shortest bond from their places in either grain. A hole's radius is the distance from its middle to the nearest nucleus. Counts are for one boundary.", "excess_volume_A3_per_A2": 0.28, "repeat_in_coincidence_cells": 2, "repeat's_area_A2": 45.3, "the_boundary's_plane_is": "no mirror or glide plane", "disturbed_atoms_per_nm2": 101.6, "net_bonds_missing_per_nm2": 0.0, "bonds_cut_in_separation_per_nm2": 22.1, "shortest_distances_A": {"bicrystal": {"C–C": 1.48}, "bulk": {"C–C": 1.54}}, "roomiest_hole's_radius_A": {"bicrystal": 1.98, "bulk": 1.54}}, "r²SCAN_sites": {"about": "The 12 most disturbed of the boundary's unlike sites, and then the bulk's.", "columns": ["element", "height_over_the_boundary_A", "in_each_repeat", "bonds", "shortest_bond_A", "mean_bond_A", "voronoi_volume_A3", "bader_charge_e"], "rows": [["C", -0.03, 1, 4, 1.48, 1.55, 6.1, 0.01], ["C", -0.01, 1, 4, 1.48, 1.55, 5.7, 0.05], ["C", 0.08, 1, 4, 1.48, 1.6, 6.1, -0.02], ["C", 0.66, 1, 4, 1.53, 1.58, 6.5, -0.02], ["C", 0.68, 1, 4, 1.52, 1.57, 6.3, 0.0], ["C", 0.18, 1, 4, 1.48, 1.58, 5.7, -0.02], ["C", 1.06, 1, 4, 1.51, 1.57, 6.1, -0.02], ["C", 1.05, 1, 4, 1.5, 1.57, 6.2, -0.02], ["C", -0.77, 1, 4, 1.52, 1.59, 6.5, -0.01], ["C", -0.78, 1, 4, 1.54, 1.59, 6.4, -0.01], ["C", -1.4, 1, 4, 1.52, 1.57, 6.1, -0.02], ["C", -1.37, 1, 4, 1.5, 1.57, 6.2, -0.03], ["C", "bulk", null, 4, 1.54, 1.54, 5.6, 0.0]]}, "band_edges_eV": {"about": "The bicrystal's levels are of its sampled k-points alone, which can miss their extremes by tenths of an eV, and a level within about 0.05 eV of an edge can't be told from it. The grains' edges are the perfect crystal's, aligned by the potentials at the atoms in their middles, and where the grains differ, the edge nearer to midgap is taken, and their offset alone narrows the cell's gap. A level beyond its edge, or a gap wider than the crystal's, comes from that sampling or the thin grains, and means only that no level was found in the gap there.", "r²SCAN": {"gap": 4.04, "the_perfect_crystal's_gap": 4.36, "highest_filled_level_over_the_valence_edge": -0.38, "lowest_empty_level_over_the_conduction_edge": -0.7}, "HSE06": {"gap": 5.03, "the_perfect_crystal's_gap": 5.36, "highest_filled_level_over_the_valence_edge": -0.38, "lowest_empty_level_over_the_conduction_edge": -0.72}, "PBEsol": {"gap": 3.76, "the_perfect_crystal's_gap": 4.04, "highest_filled_level_over_the_valence_edge": -0.36, "lowest_empty_level_over_the_conduction_edge": -0.64}}, "r²SCAN_other_forms": [{"repeat_in_coincidence_cells": 2, "boundary_energy_J_m2": 3.673, "excess_volume_A3_per_A2": 0.36}, {"repeat_in_coincidence_cells": 2, "boundary_energy_J_m2": 3.887, "excess_volume_A3_per_A2": 0.26}], "r²SCAN_structure": {"about": "The relaxed bicrystal, in Cartesian Å. One boundary lies at z = 10.74, and the other at about 0.", "cell": [[5.035, 0.0, 0.0], [1.259, 8.989, 0.0], [0.0, 0.0, 21.487]], "atoms": ["C 3.50 3.00 0.08", "C 1.01 3.08 0.18", "C 5.70 8.44 0.66", "C 3.11 8.43 0.68", "C 4.31 5.41 0.74", "C 1.80 5.42 0.76", "C 4.45 1.05 1.05", "C 1.91 1.04 1.06", "C 4.38 7.92 1.37", "C 4.06 3.96 1.40", "C 1.55 3.97 1.42", "C 1.86 7.93 1.48", "C 4.33 6.45 1.90", "C 3.13 1.17 1.92", "C 1.81 6.45 1.92", "C 0.61 1.17 1.95", "C 2.89 3.76 2.30", "C 5.41 3.76 2.31", "C 4.37 8.83 2.61", "C 1.85 8.84 2.66", "C 3.05 6.24 2.81", "C 5.56 6.24 2.81", "C 3.03 2.33 2.95", "C 0.51 2.33 2.96", "C 2.98 4.81 3.43", "C 5.49 4.81 3.44", "C 3.10 8.66 3.46", "C 5.60 8.66 3.46", "C 1.78 2.16 3.85", "C 4.29 2.16 3.85", "C 3.06 7.25 4.00", "C 5.57 7.25 4.01", "C 1.74 4.63 4.32", "C 4.25 4.63 4.33", "C 1.80 0.76 4.53", "C 4.31 0.76 4.53", "C 1.80 7.07 4.86", "C 4.30 7.07 4.87", "C 1.77 3.22 4.96", "C 4.29 3.22 4.97", "C 0.54 0.59 5.40", "C 3.04 0.59 5.40", "C 1.77 5.67 5.46", "C 4.27 5.66 5.47", "C 0.52 3.04 5.85", "C 3.02 3.04 5.85", "C 1.79 8.16 5.98", "C 4.29 8.15 5.99", "C 5.54 5.48 6.31", "C 3.02 5.50 6.35", "C 0.54 1.65 6.52", "C 3.04 1.65 6.52", "C 5.56 7.97 6.82", "C 3.04 7.98 6.88", "C 5.55 4.08 6.97", "C 3.02 4.09 6.98", "C 4.31 1.48 7.37", "C 5.54 6.53 7.38", "C 1.79 1.45 7.43", "C 3.01 6.58 7.49", "C 4.29 3.93 7.84", "C 1.77 3.90 7.87", "C 4.30 0.06 7.92", "C 1.78 0.03 8.07", "C 4.32 6.39 8.28", "C 1.70 6.38 8.30", "C 4.34 2.57 8.52", "C 1.82 2.49 8.59", "C 4.37 8.86 8.87", "C 1.70 8.83 8.88", "C 4.28 5.00 8.92", "C 1.74 4.99 8.94", "C 4.64 7.43 9.34", "C 1.29 7.42 9.38", "C 0.55 2.35 9.46", "C 3.15 2.36 9.46", "C 3.02 4.87 9.79", "C 5.52 4.84 9.82", "C 0.17 0.91 9.96", "C 3.51 0.92 9.98", "C 3.17 3.51 10.57", "C 0.63 3.49 10.57", "C 4.20 6.89 10.71", "C 1.61 6.86 10.74", "C 2.80 5.98 10.82", "C 5.28 5.91 10.93", "C 0.59 0.55 11.40", "C 3.19 0.56 11.42", "C 1.98 3.58 11.48", "C 4.50 3.57 11.50", "C 1.85 7.94 11.80", "C 4.39 7.95 11.80", "C 1.91 1.07 12.11", "C 2.23 5.03 12.14", "C 4.74 5.01 12.16", "C 4.44 1.06 12.22", "C 1.96 2.54 12.64", "C 3.16 7.82 12.67", "C 4.48 2.53 12.67", "C 5.68 7.81 12.69", "C 3.40 5.23 13.04", "C 0.88 5.23 13.05", "C 1.92 0.16 13.36", "C 4.44 0.15 13.40", "C 3.24 2.75 13.55", "C 0.73 2.75 13.55", "C 3.26 6.66 13.69", "C 5.78 6.66 13.70", "C 3.32 4.18 14.18", "C 0.81 4.17 14.19", "C 3.20 0.32 14.20", "C 0.69 0.32 14.21", "C 4.52 6.82 14.59", "C 2.00 6.83 14.59", "C 3.23 1.74 14.74", "C 0.72 1.74 14.75", "C 4.55 4.36 15.06", "C 2.05 4.36 15.07", "C 4.49 8.22 15.27", "C 1.99 8.22 15.28", "C 4.50 1.92 15.61", "C 1.99 1.92 15.61", "C 4.52 5.77 15.71", "C 2.01 5.77 15.71", "C 5.75 8.40 16.14", "C 3.25 8.40 16.14", "C 4.53 3.32 16.20", "C 2.02 3.33 16.21", "C 5.77 5.95 16.59", "C 3.27 5.95 16.60", "C 4.50 0.83 16.73", "C 2.00 0.83 16.73", "C 0.75 3.51 17.05", "C 3.28 3.49 17.10", "C 5.75 7.34 17.26", "C 3.25 7.34 17.27", "C 0.74 1.01 17.56", "C 3.26 1.01 17.63", "C 0.74 4.91 17.71", "C 3.27 4.90 17.72", "C 1.98 7.50 18.12", "C 0.76 2.46 18.12", "C 4.50 7.54 18.18", "C 3.28 2.41 18.23", "C 2.00 5.06 18.58", "C 4.52 5.09 18.61", "C 1.99 8.93 18.66", "C 4.51 8.96 18.81", "C 1.98 2.60 19.03", "C 4.59 2.61 19.05", "C 1.96 6.42 19.26", "C 4.48 6.50 19.33", "C 1.92 0.13 19.62", "C 4.59 0.15 19.63", "C 2.01 3.99 19.67", "C 4.55 4.00 19.68", "C 1.66 1.55 20.08", "C 5.01 1.57 20.12", "C 5.75 6.64 20.20", "C 3.15 6.63 20.21", "C 3.28 4.12 20.53", "C 0.77 4.15 20.56", "C 6.13 8.08 20.70", "C 2.78 8.07 20.72", "C 3.12 5.48 21.31", "C 5.66 5.50 21.31", "C 2.09 2.10 21.45", "C 4.69 2.12 21.48"]}, "notes_on_the_results": {"doubts": ["Few or none of the search's random starts led straight to this form, so a lower one may well exist.", "The boundaries' dipoles leave a field in the grains, of about 0.1 V across one, which shifts this cell's levels.", "On the final mesh the cleaved cell has a force of 0.3 eV/Å left.", "In r²SCAN, HSE06 and PBEsol the cleaved cell is spin-polarised."]}, "run_times": ["search for the boundary's low forms, on Tersoff's potential for silicon (in LAMMPS) and the learned potential PET-MAD, 2 runs: 887 to 1,218 s each on 16 vCPUs (AMD EPYC, Intel Xeon).", "search for the boundary's low forms, on Kumagai's potential for silicon (in LAMMPS) and the learned potential PET-MAD, 2 runs: 891 to 1,150 s each on 16 vCPUs (AMD EPYC).", "r²SCAN relaxation of the bulk, in our DFT code (2 atoms): 4 s on 16 vCPUs (AMD EPYC).", "r²SCAN relaxation of one form of the boundary, with single points of it and of the perfect crystal, in our DFT code, 3 runs (168 atoms): 62 to 80 s each on 16 vCPUs (AMD EPYC, Intel Xeon).", "r²SCAN single points of the bicrystal and the perfect crystal, in our DFT code, 3 runs (168 atoms): 16 to 20 s each on one H100.", "search for the weakest cut, on the learned potential PET-MAD (168 atoms): 116 s on 16 vCPUs (Intel Xeon).", "r²SCAN relaxation and single point of the cleaved cell, in our DFT code, 3 runs (58 to 168 atoms): 26 to 113 s each on one H100.", "HSE06 relaxation of the bulk, in our DFT code (2 atoms): 16 s on 16 vCPUs (AMD EPYC).", "HSE06 single points of the bicrystal and the perfect crystal, in our DFT code (168 atoms): 27 s on one H100.", "HSE06 single point of the cleaved cell, in our DFT code (168 atoms): 54 s on one H100.", "PBEsol relaxation of the bulk, in our DFT code (2 atoms): 5 s on 16 vCPUs (AMD EPYC).", "PBEsol single points of the bicrystal and the perfect crystal, in our DFT code (168 atoms): 10 s on one H100.", "PBEsol single point of the cleaved cell, in our DFT code (168 atoms): 19 s on one H100.", "search for the perfect crystal's weakest flat cut, on the learned potential PET-MAD (58 atoms): 26 s on 8 vCPUs (Intel Xeon)."]}